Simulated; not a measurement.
{"property": "nucleation of a metal on a surface: a small cluster, flat against heaped", "metal": "Co", "atoms": 2, "substrate": "bare hexagonal La₂O₃(0001)", "series": ["Co clusters on bare hexagonal La₂O₃(0001), by the number of atoms", "Clusters of 2 atoms on bare hexagonal La₂O₃(0001), by the metal", "Clusters of 2 Co atoms, by the substrate"], "slab": "The slab was cut from the bulk crystal, with 2 layers of five planes, of which the lowest is held. Its back is bare and relaxed. Its cell has 90 atoms.", "method": "Plane-wave PAW DFT, with a dipole correction, a 2×2 k-mesh and 0.03 eV of Gaussian smearing, from which the energies are extrapolated to none. r²SCAN+rVV10 (cutoff 570 eV) chose the structures. PBEsol (510 eV) and rev-vdW-DF2 (510 eV) relaxed those again wherever they give a value, with no wider search. All are on r²SCAN+rVV10's lattice. HSE06+D3(BJ) (510 eV) gives single points on r²SCAN+rVV10's structures. In the DFT code each final energy had a search for lower electronic states with collinear spins, which doesn't try every magnetic order. There is no spin–orbit, zero-point or thermal term, and no vibrations were calculated. The free atom is in each method's lowest state, which needn't be the real atom's.", "search": "The learned potentials PET-MAD-S v1.6.0 and PET-OMat-S v1.0.0 (with D3) and a third one relaxed 350 random, grown and altered starts, and any that split or came within 4.3 Å of its periodic image was dropped. r²SCAN+rVV10 at 450 eV on a 1×1 k-mesh shifted off Γ began to relax 11 of their low structures, and went on with 4, of which 1 had the full settings. A potential also chose some of the relaxations' steps, but every structure here ends on DFT's own forces (at most 0.06 eV/Å, or 0.08 in the other relaxed methods).", "definitions": "A cluster is heaped if an atom sits on top of others, or stands over 1.2 Å above one and clearly further from the slab, so an upright one counts. Any other is called flat, and can be tilted, puckered or even three-dimensional. Either may be a saddle. One under which a bond of the slab has parted counts apart, as reacted. Reactions, alloying and defects weren't searched for. But for their difference, the energies are of the lower of flat and heaped, and a positive binding is a gain.", "known_errors": "This method missed our own marks against measurements. In r²SCAN+rVV10, dimers' binding on metals had a median error of 47% (0.09 eV; always guessing the measured median gives 34%), too strong in 6 of 14, with the right sign in 10 of 11 changes over 0.1 eV. Lone atoms' binding, nearly all on metals, had a median error of 26% (0.53 eV; always guessing the measured median gives 15%), too strong in 21 of 26, with the right sign in 48 of 62 changes over 0.1 eV. Whether the flat cluster of six is the lower gave the observed wetting in 50 of 59 pairs, and wrongly said 'wets' in 9 and 'does not wet' in 0, while guessing that metals alone are wetted gets 50. No nitride, silica or passivated face was among these. A search of twice the effort from another seed, on 25 random pairs of this sort, ended over 0.1 eV lower for 8 of 129 structures and as much higher for 1 (by at most 1.2 eV, or 11% of that one's binding against free atoms). It found 6 forms that the first hadn't, and missed 3. With a denser mesh (and a metal one layer thicker) or a wider sheet, the binding per atom of 12 clusters of four against free atoms moved by at most 0.09 eV (2%). Heaped less flat moved by at most 0.11 eV (10% of its mean size), but for one case whose new search missed the lowest heap, by 2.0 eV.", "energies_eV": {"binding per atom, against lone adatoms": {"r²SCAN+rVV10": 0.67, "PBEsol": 1.33, "rev-vdW-DF2": 1.11, "HSE06+D3(BJ)": 0.46}, "binding of the last atom, against a lone adatom": {"r²SCAN+rVV10": 1.35, "PBEsol": 2.66, "rev-vdW-DF2": 2.22, "HSE06+D3(BJ)": 0.93}, "energy per atom over the bulk metal": {"r²SCAN+rVV10": 2.45, "PBEsol": 2.76, "rev-vdW-DF2": 2.56}, "binding per atom, against free atoms": {"r²SCAN+rVV10": 2.44, "PBEsol": 3.06, "rev-vdW-DF2": 2.61, "HSE06+D3(BJ)": 1.84}}, "agreement_on_the_sign": {"binding per atom, against lone adatoms": "all 4 methods agree"}, "forms_not_found": {"heaped": "Of the heaped structures that r²SCAN+rVV10 followed, 3 became flat."}, "structures_in_r²SCAN+rVV10": {"surface_cell_ang": [[11.79, 0.0], [-5.89, 10.21]], "flat": {"shape": "a line", "raised_atoms": 0, "distances_between_neighbours_ang": [2.25], "each_atom's_nearest_in_the_slab_ang": ["O 1.88", "O 1.85"], "heights_over_the_clean_slab's_highest_atom_but_H_ang": [1.77, 1.78], "largest_move_of_a_slab_atom_but_H_ang": 0.32, "bader_charge_e": 0.08, "atoms'_Hirshfeld_moments_muB": [2.0, 2.1], "moment_of_the_cell_muB": 4.0, "highest_filled_and_lowest_empty_level_on_the_mesh_from_the_vacuum_eV": [-3.7, -2.46], "binding_within_the_cluster_lifted_off_and_frozen_eV": 1.99, "binding_of_that_frozen_cluster_to_the_slab_eV": 2.89, "distance_to_its_periodic_image_ang": 9.5, "atoms_from_its_middle_ang": ["Co -1.12 -0.04 -0.01", "Co 1.12 0.04 0.01"], "nearest_slab_atoms_ang": ["O 2.10 -0.33 -1.52", "O -2.14 -0.38 -1.55", "La -0.03 -1.49 -2.37", "La -1.97 1.91 -2.33", "La 1.98 1.95 -2.37"]}}, "states_in_HSE06+D3(BJ)": {"flat": {"moment_of_the_cell_muB": 4.0, "highest_filled_and_lowest_empty_level_on_the_mesh_from_the_vacuum_eV": [-4.15, -1.97]}, "clean slab": {"band_edges_from_the_vacuum_on_a_3x3_mesh_through_Gamma_eV": [-6.39, -1.05]}}, "lone_adatom": {"binding_against_the_free_atom_eV": {"r²SCAN+rVV10": 1.77, "PBEsol": 1.73, "rev-vdW-DF2": 1.5, "HSE06+D3(BJ)": 1.38}, "in_r²SCAN+rVV10": {"each_atom's_nearest_in_the_slab_ang": ["O 1.84"], "heights_over_the_clean_slab's_highest_atom_but_H_ang": [1.91], "largest_move_of_a_slab_atom_but_H_ang": 0.07, "bader_charge_e": -0.04, "atoms'_Hirshfeld_moments_muB": [2.8], "moment_of_the_cell_muB": 3.0, "highest_filled_and_lowest_empty_level_on_the_mesh_from_the_vacuum_eV": [-4.06, -2.19]}}, "free_atom's_unpaired_electrons": {"r²SCAN+rVV10": 3.0, "PBEsol": 3.0, "rev-vdW-DF2": 3.0, "HSE06+D3(BJ)": 3.0}, "bulk_metal_cohesive_energy_eV": {"r²SCAN+rVV10": 4.89, "PBEsol": 5.82, "rev-vdW-DF2": 5.17}, "fcc_Co_over_the_hcp_that_is_the_reference_eV": {"r²SCAN+rVV10": -0.04, "PBEsol": 0.02, "rev-vdW-DF2": 0.02}, "clean_slab_in_r²SCAN+rVV10": {"band_edges_from_the_vacuum_on_a_3x3_mesh_through_Gamma_eV": [-5.77, -1.35]}, "run_times": ["relaxations with a learned potential, and not DFT, 4 runs (91 to 92 atoms): 1 to 6 s each on one shared H100.", "search for a cluster's structures on the learned potential PET-MAD-S v1.6.0, 2 runs (91 to 92 atoms): 219 to 399 s each on 8 vCPUs (AMD EPYC, Intel Xeon).", "search for a cluster's structures on the learned potential PET-OMat-S v1.0.0, 2 runs (91 to 92 atoms): 130 to 249 s each on 8 vCPUs (Intel Xeon).", "r²SCAN+rVV10 points of a first look at a cluster, in the DFT code, 3 runs (91 to 92 atoms): 220 to 494 s each on 8 vCPUs (AMD EPYC, Intel Xeon).", "r²SCAN+rVV10 points of a first look at a cluster (first steps chosen on PET-MAD-S v1.6.0, corrected to them), in the DFT code, 7 runs (91 to 92 atoms): 315 to 923 s each on 8 vCPUs (AMD EPYC, AMD EPYC 9755, Intel Xeon).", "r²SCAN+rVV10 points of a first look at a cluster (first steps chosen on PET-OMat-S v1.0.0, corrected to them), in the DFT code, 9 runs (91 to 92 atoms): 277 to 1,361 s each on 8 vCPUs (AMD EPYC, AMD EPYC 9755, Intel Xeon).", "r²SCAN+rVV10 points that relax a cluster (first steps chosen on PET-MAD-S v1.6.0, corrected to them), in the DFT code, 2 runs (91 to 92 atoms): 763 to 912 s each on 8 vCPUs (AMD EPYC, Intel Xeon).", "r²SCAN+rVV10 points that relax a cluster, in the DFT code (92 atoms): 614 s on 8 vCPUs (AMD EPYC).", "r²SCAN+rVV10 points that relax a cluster (first steps chosen on PET-OMat-S v1.0.0, corrected to them), in the DFT code, 4 runs (91 to 92 atoms): 353 to 1,988 s each on 8 vCPUs (AMD EPYC, Intel Xeon).", "r²SCAN+rVV10 points that relax a cluster, with the search for lower states (first steps chosen on PET-OMat-S v1.0.0, corrected to them), in the DFT code, 2 runs (91 to 92 atoms): 1,382 to 5,249 s each on 16 vCPUs (AMD EPYC).", "PBEsol points that relax a cluster, with the search for lower states (first steps chosen on PET-OMat-S v1.0.0, corrected to them), in the DFT code (92 atoms): 1,414 s on 16 vCPUs (AMD EPYC).", "rev-vdW-DF2 points that relax a cluster, with the search for lower states (first steps chosen on PET-OMat-S v1.0.0, corrected to them), in the DFT code (92 atoms): 1,903 s on 16 vCPUs (Intel Xeon).", "HSE06+D3(BJ) single point of a cluster on its slab, with the search for lower states, in the DFT code (92 atoms): 231 s on one H100.", "r²SCAN+rVV10 single points of a cluster lifted off its slab, with the search for lower states, in the DFT code (2 atoms): 1,062 s on 8 vCPUs (Intel Xeon).", "r²SCAN+rVV10 relaxation of a clean slab (90 atoms): 714 s on 16 vCPUs (AMD EPYC 9755).", "test of whether clusters break a slab's bonds, on the learned potential PET-MAD-S v1.6.0 (94 atoms): 219 s on 4 vCPUs (AMD EPYC).", "test of whether clusters break a slab's bonds, on the learned potential PET-OMat-S v1.0.0 (94 atoms): 102 s on 4 vCPUs (AMD EPYC).", "drawing of a cluster's random starts, 14 runs (91 to 96 atoms): 2 to 4 s each on 4 vCPUs (AMD EPYC, Intel Xeon).", "r²SCAN+rVV10 points that relax a cluster, with the search for lower states, in the DFT code (91 atoms): 870 s on 16 vCPUs (AMD EPYC).", "PBEsol relaxation of a clean slab, 2 runs (90 atoms): 69 to 171 s each on 16 vCPUs (AMD EPYC, Intel Xeon).", "PBEsol points that relax a cluster, with the search for lower states, in the DFT code (91 atoms): 603 s on 16 vCPUs (AMD EPYC).", "rev-vdW-DF2 relaxation of a clean slab, 2 runs (90 atoms): 69 to 225 s each on 16 vCPUs (AMD EPYC, Intel Xeon).", "rev-vdW-DF2 points that relax a cluster, with the search for lower states, in the DFT code (91 atoms): 634 s on 16 vCPUs (Intel Xeon).", "HSE06+D3(BJ) single point of a cluster on its slab, with the search for lower states, in the DFT code (91 atoms): 5,398 s on 32 vCPUs (Intel Xeon).", "r²SCAN+rVV10 single point of a clean slab, with the search for lower states, in the DFT code (90 atoms): 337 s on 16 vCPUs (Intel Xeon).", "r²SCAN+rVV10 states of a free atom in the DFT code (1 atoms): 275 s on 8 vCPUs (AMD EPYC).", "r²SCAN+rVV10 relaxation of a bulk metal in the DFT code, 2 runs (1 to 2 atoms): 14 to 17 s each on 8 vCPUs (AMD EPYC).", "r²SCAN+rVV10 single point of a clean slab, for its band edges, in the DFT code (90 atoms): 15 s on 32 vCPUs (Intel Xeon).", "PBEsol single point of a clean slab, with the search for lower states, in the DFT code (90 atoms): 238 s on 16 vCPUs (Intel Xeon Platinum 8488C).", "PBEsol states of a free atom in the DFT code (1 atoms): 52 s on 8 vCPUs (AMD EPYC).", "PBEsol relaxation of a bulk metal in the DFT code, 2 runs (1 to 2 atoms): 7 to 13 s each on 8 vCPUs (AMD EPYC).", "rev-vdW-DF2 single point of a clean slab, with the search for lower states, in the DFT code (90 atoms): 215 s on 16 vCPUs (AMD EPYC).", "rev-vdW-DF2 states of a free atom in the DFT code (1 atoms): 67 s on 8 vCPUs (AMD EPYC).", "rev-vdW-DF2 relaxation of a bulk metal in the DFT code, 2 runs (1 to 2 atoms): 10 to 15 s each on 8 vCPUs (AMD EPYC).", "HSE06+D3(BJ) single point of a clean slab, with the search for lower states, in the DFT code (90 atoms): 2,450 s on 32 vCPUs (AMD EPYC 9755).", "HSE06+D3(BJ) states of a free atom in the DFT code (1 atoms): 136 s on 8 vCPUs (AMD EPYC).", "HSE06+D3(BJ) single point of a clean slab, for its band edges, in the DFT code (90 atoms): 307 s on 32 vCPUs (AMD EPYC 9755)."]}